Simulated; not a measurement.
{"material": "P6₃/mmc Zr(10-10) on Pmn2₁ Cu₂CdSiS₄(110)", "family": "metals on semiconductors and insulators", "design": {"substrate": "Cu2CdSiS4", "film": "Zr", "fit": 1}, "method": "One abrupt interface between two stoichiometric slabs in vacuum, at 0 K, with the film strained to the substrate. Indices are on the axes of each space group's standard setting. Each crystal was relaxed beforehand in r²SCAN+rVV10 in VASP. The learned potential PET-MAD ranked its faces and endings, and with D3 chose the arrangement, and but for magnetic metals and some other magnets set the film's thinning and inner displacements and each slab's far face, which DFT holds as they are. r²SCAN+rVV10 in our DFT code (PAW, 480 eV, dipole correction) relaxed up to 6 Å on each side of the interface, and the same atoms of each slab alone, for up to three pairs of endings. The values are those of the pair with the highest work of separation less the cost of its two cuts, which is the potential's less what the bare slabs gain in DFT. Band edges are those of the unstrained bulk crystals in HSE06, plus any spin–orbit shift from r²SCAN in VASP, lined up by the atoms' potentials in each slab's middle, and followed to the interface along any field there.", "check_against_measurements": {"summary": "The barriers were compared with published measurements on 249 pairs, whatever face was measured and with a pair's two barriers related by its measured gap, and were 0.45 eV off for electrons and 0.53 for holes (root mean square), with the largest misses on wide gaps. Their differences between two substrates under one metal beat predicting none, though for electrons only narrowly without the gaps of over 5 eV, but those between two metals on one substrate didn't: they were 0.44 eV off against 0.38, though 70% of those measured at 0.2 eV or more had the right sign. The works were compared with those of 62 pairs, mostly from liquid drops on ceramics or glass and then raised by 28% (the median by which the solid metals' calculated surface energies exceed their liquids' measured surface tensions), and were 0.76 J/m² too high on average, most of all on nitrides, SiC and diamond, and their differences were worse than predicting none (1.04 against 0.54 J/m²). The dipole is unchecked. Where two metals' barriers were calculated to differ by 0.65 eV or more, the measured difference was typically a third of that, so a ranking of metals is the calculation's, and may not hold in real contacts. The 25 electron barriers that were calculated at 0.6 eV or less, with 1.5 eV or more for holes, were 0.5 eV too low on average. About a fifth of the library was added after this comparison: most of its magnets, ordered alloys and semimetals, every crystal of over 24 atoms, and those with Pr, Nd or a noble gas. Eleven electron barriers with those metals, seven of them Cr's, were then 0.77 eV off, or 0.43 without Cr on BN, which was 2.2 eV too low. Three more were stopped unfinished.", "properties": {"electron barrier": {"bar": "missed, with an error in a change of substrate of 0.63 eV, against a bar of 0.40 and 1.31 for predicting no change", "least_change_taken_as_resolved": "0.65 eV"}, "hole barrier": {"bar": "missed, with an error in a change of substrate of 0.80 eV, against a bar of 0.40 and 1.71 for predicting no change", "least_change_taken_as_resolved": "0.8 eV"}}, "failed": {"a barrier's change between two metals on one substrate": "an error of 0.44 eV, against a bar of 0.40 and 0.38 for predicting no change", "work of separation": "an error in a change of 1.04 J/m², against a bar of 0.45 and 0.54 for predicting no change"}}, "known_limit": "Against measurements of liquid metals on crystals with a gap, this method's works of separation did worse than predicting no change. They are those of ideal, clean faces, and can be many times the measured ones, above all on diamond, SiC and nitrides.", "warnings": ["Nothing tests how far the two crystals would react in time, or whether this interface could be grown. Other faces, endings or oxygen contents can give very different values."], "caution": "Some of these results are doubtful; see the notes after them.", "substrate": {"formula": "Cu2CdSiS4", "space_group": "Pmn2_1", "lattice_lengths_A": [7.579, 6.415, 6.223], "face": "(110)", "cells_in_the_ending": 1, "outer_planes_before_relaxing": "CdS, CuS at 0.4 Å, CuS at 1.2 Å, SiS at 1.7 Å", "on_the_relaxed_bare_face": "each element's outermost atom lies at a depth of 0.0 Å for S, 0.6 Å for Cd, 0.9 Å for Cu and 1.6 Å for Si", "hse06_gap_eV": 2.36, "r2scan_rvv10_gap_without_spin_orbit_coupling_eV": 1.44, "spin_orbit_coupling_included": true, "bare_ionisation_energy_eV": 5.71, "bare_electron_affinity_eV": 3.36}, "film": {"formula": "Zr", "space_group": "P6_3/mmc", "lattice_lengths_A": [3.236, 3.236, 5.14], "face": "(10-10)", "cells_in_the_ending": 1, "outer_planes_before_relaxing": "Zr, Zr at 0.9 Å, Zr at 2.8 Å", "note": "The lattice lengths are the unstrained crystal's, and the bare levels the strained film's.", "bare_work_function_eV": 3.59}, "fit": "4 cells of Zr(10-10) on 1 of Cu₂CdSiS₄(110), with [1-210] along [001], in 61.8 Å² and 120 atoms; the film is strained by −3.4% and −3.9% in the plane and +3.8% along its normal", "values": {"electron_barrier_eV": 0.68, "hole_barrier_eV": 1.68, "work_of_separation_J_per_m2": 2.23, "shortest_distance_across_A": 2.57, "interface_dipole_eV": -0.44}, "standard_errors": {}, "definitions": {"electron_barrier_eV": "The substrate's conduction edge less the Fermi level.", "hole_barrier_eV": "The Fermi level less the substrate's valence edge.", "work_of_separation_J_per_m2": "The energy to part the interface into two relaxed slabs, with the film still strained.", "shortest_distance_across_A": "The shortest distance between an atom of the substrate and one of the film.", "interface_dipole_eV": "How far joining raises the film's levels against the substrate's, from where a common vacuum level puts them."}, "search": ["the learned potential PET-MAD, with D3's dispersion, relaxed 32 placings, and has a work of separation of 2.37 J/m² for this one", "Cu₂CdSiS₄ ends, before relaxing and in one cell of its face, in CdS, CuS at 0.4 Å, CuS at 1.2 Å, SiS at 1.7 Å", "Zr ends, before relaxing and in one cell of its face, in Zr, Zr at 0.9 Å, Zr at 2.8 Å"], "other_endings": [], "bonding": "shortest distance across 2.57 Å (Zr–S, the film's atom first); contacts within 1.17 times their covalent radii and 0.7 Å of both atoms' shortest: Zr–S 12.9 per nm² at 2.57–2.86 Å, Zr–Cu 14.6 per nm² at 2.59–3.23 Å, Zr–Cd 8.1 per nm² at 2.77–3.25 Å", "structure": {"cell_A": [[6.223, 0.0, 0.0], [0.0, 9.93, 0.0], [0.0, 0.0, 51.2]], "symbols": "Cd S Cu S Cu S Si S S Si S Cu S Cu S Cd Cd S Cu S Cu S Si S S Si S Cu S Cu S Cd Cd S Cu S Cu S Si S S Si S Cu S Cu S Cd Cd S Cu S Cu S Si S S Si S Cu S Cu S Cd Cd S Cu S Cu S Si S S Si S Cu S Cu S Cd Zr Zr Zr Zr Zr Zr Zr Zr Zr Zr Zr Zr Zr Zr Zr Zr Zr Zr Zr Zr Zr Zr Zr Zr Zr Zr Zr Zr Zr Zr Zr Zr Zr Zr Zr Zr Zr Zr Zr Zr", "substrate_atoms": 80, "positions_from_the_learned_potential_A": [[5.97, 6.71, 7.4], [3.62, 6.31, 6.77], [3.0, 8.23, 7.73], [0.9, 8.89, 7.26], [5.93, 3.0, 8.57], [3.85, 3.04, 7.88], [3.15, 4.96, 8.36], [0.99, 4.84, 8.48], [4.17, 9.62, 8.99], [0.08, 9.47, 9.14], [0.94, 1.44, 9.53], [3.24, 1.72, 9.6], [3.93, 5.66, 10.27], [6.22, 5.88, 10.28], [0.59, 8.07, 10.71], [3.14, 8.04, 10.74], [0.01, 2.33, 11.73], [3.71, 2.28, 11.76], [3.11, 4.46, 12.06], [0.84, 4.69, 12.11], [6.22, 8.81, 12.79], [3.95, 8.9, 13.01], [3.15, 0.93, 13.32], [1.02, 0.81, 13.46], [4.13, 5.45, 13.85], [0.04, 5.33, 13.99], [0.84, 7.29, 14.31], [3.11, 7.38, 14.53], [3.95, 1.57, 15.2], [6.22, 1.8, 15.26], [0.59, 3.99, 15.57], [3.13, 3.95, 15.63], [0.02, 8.1, 16.58], [3.71, 8.05, 16.64], [3.11, 0.32, 16.96], [0.84, 0.55, 17.01], [6.22, 4.67, 17.68], [3.95, 4.76, 17.9], [3.15, 6.72, 18.22], [1.02, 6.6, 18.36], [4.13, 1.3, 18.75], [0.04, 1.18, 18.89], [0.84, 3.14, 19.2], [3.11, 3.23, 19.42], [3.95, 7.35, 20.1], [6.22, 7.58, 20.15], [0.59, 9.78, 20.47], [3.13, 9.73, 20.52], [0.02, 3.95, 21.48], [3.71, 3.91, 21.54], [3.11, 6.1, 21.85], [0.84, 6.33, 21.91], [6.22, 0.52, 22.58], [3.95, 0.61, 22.8], [3.15, 2.57, 23.11], [1.02, 2.45, 23.26], [4.13, 7.09, 23.64], [0.04, 6.97, 23.79], [0.84, 8.93, 24.1], [3.11, 9.02, 24.32], [3.95, 3.21, 24.99], [6.22, 3.44, 25.05], [0.56, 5.65, 25.42], [3.08, 5.55, 25.33], [0.01, 9.75, 26.38], [3.69, 9.69, 26.44], [3.12, 1.92, 26.71], [0.89, 2.21, 26.76], [0.02, 6.31, 27.6], [3.94, 6.42, 27.61], [3.08, 8.33, 27.96], [0.97, 8.26, 28.25], [4.19, 3.15, 28.27], [0.03, 2.89, 28.57], [0.78, 4.82, 29.29], [3.21, 5.49, 29.54], [3.72, 8.98, 29.91], [0.92, 7.51, 30.52], [0.48, 1.42, 30.1], [3.56, 2.64, 30.59], [3.66, 7.49, 44.43], [2.11, 0.04, 43.29], [2.1, 7.49, 41.61], [0.55, 0.04, 40.41], [3.66, 7.48, 38.69], [2.1, 0.03, 37.55], [2.04, 7.46, 35.82], [0.53, 0.4, 34.44], [3.57, 7.34, 32.02], [2.07, 0.07, 31.7], [3.66, 2.52, 44.43], [2.11, 5.0, 43.29], [2.1, 2.52, 41.61], [0.55, 5.0, 40.41], [3.66, 2.52, 38.69], [2.1, 5.0, 37.55], [2.14, 2.54, 35.91], [0.53, 4.9, 34.63], [3.59, 2.36, 33.32], [1.97, 5.0, 31.8], [0.55, 7.49, 44.43], [5.22, 0.04, 43.29], [5.21, 7.49, 41.61], [3.66, 0.04, 40.41], [0.54, 7.48, 38.69], [5.21, 0.03, 37.55], [5.28, 7.48, 35.85], [3.64, 9.49, 34.38], [0.46, 7.58, 33.11], [5.21, 0.05, 31.72], [0.55, 2.52, 44.43], [5.22, 5.0, 43.29], [5.21, 2.52, 41.61], [3.66, 5.0, 40.41], [0.54, 2.52, 38.69], [5.21, 5.0, 37.55], [5.13, 2.52, 35.9], [3.72, 5.21, 34.47], [0.4, 2.68, 32.46], [5.27, 5.13, 31.49]], "relaxed_positions_A": [[5.97, 6.71, 7.4], [3.62, 6.31, 6.77], [3.0, 8.23, 7.73], [0.9, 8.89, 7.26], [5.93, 3.0, 8.57], [3.85, 3.04, 7.88], [3.15, 4.96, 8.36], [0.99, 4.84, 8.48], [4.17, 9.62, 8.99], [0.08, 9.47, 9.14], [0.94, 1.44, 9.53], [3.24, 1.72, 9.6], [3.93, 5.66, 10.27], [6.22, 5.88, 10.28], [0.59, 8.07, 10.71], [3.14, 8.04, 10.74], [0.01, 2.33, 11.73], [3.71, 2.28, 11.76], [3.11, 4.46, 12.06], [0.84, 4.69, 12.11], [6.22, 8.81, 12.79], [3.95, 8.9, 13.01], [3.15, 0.93, 13.32], [1.02, 0.81, 13.46], [4.13, 5.45, 13.85], [0.04, 5.33, 13.99], [0.84, 7.29, 14.31], [3.11, 7.38, 14.53], [3.95, 1.57, 15.2], [6.22, 1.8, 15.26], [0.59, 3.99, 15.57], [3.13, 3.95, 15.63], [0.02, 8.1, 16.58], [3.71, 8.05, 16.64], [3.11, 0.32, 16.96], [0.84, 0.55, 17.01], [6.22, 4.67, 17.68], [3.95, 4.76, 17.9], [3.15, 6.72, 18.22], [1.02, 6.6, 18.36], [4.13, 1.3, 18.75], [0.04, 1.18, 18.89], [0.84, 3.14, 19.2], [3.11, 3.23, 19.42], [3.95, 7.35, 20.1], [6.22, 7.58, 20.15], [0.59, 9.78, 20.47], [3.13, 9.73, 20.52], [0.02, 3.95, 21.48], [3.71, 3.91, 21.54], [3.11, 6.1, 21.85], [0.84, 6.33, 21.91], [6.22, 0.52, 22.58], [3.95, 0.61, 22.8], [3.15, 2.57, 23.11], [1.02, 2.45, 23.26], [4.13, 7.09, 23.64], [0.04, 6.97, 23.79], [0.84, 8.93, 24.1], [3.11, 9.02, 24.32], [3.95, 3.21, 24.99], [6.22, 3.44, 25.05], [0.58, 5.64, 25.4], [3.1, 5.56, 25.39], [0.01, 9.72, 26.41], [3.68, 9.72, 26.43], [3.11, 1.95, 26.75], [0.86, 2.2, 26.76], [0.04, 6.31, 27.57], [3.96, 6.47, 27.61], [3.08, 8.37, 27.96], [0.97, 8.26, 28.26], [4.18, 3.2, 28.29], [0.04, 2.89, 28.6], [0.8, 4.82, 29.24], [3.38, 5.34, 29.51], [3.74, 9.01, 29.9], [0.8, 7.54, 30.59], [0.48, 1.46, 30.16], [3.56, 2.56, 30.62], [3.68, 7.45, 44.5], [2.13, 0.0, 43.35], [2.12, 7.45, 41.68], [0.56, 0.0, 40.48], [3.67, 7.45, 38.75], [2.12, -0.0, 37.61], [2.07, 7.45, 35.89], [0.57, 0.33, 34.45], [3.6, 7.33, 31.94], [2.09, 0.04, 31.74], [3.68, 2.49, 44.5], [2.13, 4.97, 43.35], [2.12, 2.49, 41.68], [0.56, 4.97, 40.48], [3.67, 2.48, 38.75], [2.12, 4.96, 37.61], [2.16, 2.5, 36.01], [0.57, 4.88, 34.74], [3.55, 2.38, 33.39], [1.99, 4.95, 31.77], [0.57, 7.45, 44.5], [5.24, 0.0, 43.35], [5.23, 7.45, 41.68], [3.68, 0.0, 40.48], [0.56, 7.45, 38.75], [5.23, -0.0, 37.61], [5.3, 7.47, 35.91], [3.65, 9.53, 34.4], [0.5, 7.49, 33.17], [5.23, 0.02, 31.77], [0.57, 2.49, 44.5], [5.24, 4.97, 43.35], [5.23, 2.49, 41.68], [3.68, 4.97, 40.48], [0.56, 2.48, 38.75], [5.23, 4.96, 37.61], [5.13, 2.47, 35.98], [3.75, 5.22, 34.41], [0.36, 2.65, 32.57], [5.3, 5.08, 31.51]], "largest_force_eV_per_A": 0.074}, "notes_on_the_results": {"warnings": ["The joined cell has rearranged, moving an atom of Cu in Cu₂CdSiS₄ by 2.0 Å, and another search could end elsewhere.", "The crystals have begun to react or mix, and the values include that. These atoms have lost at least half of their shortest bonds to their own crystal, and are bonded to the other: 2 S of Cu₂CdSiS₄ (from Cu to Zr), 1 Cu of Cu₂CdSiS₄ (from S to Zr) and 1 Cd of Cu₂CdSiS₄ (from S to Zr)."]}, "run_times": ["structure search with the learned potential PET-MAD and D3 (120 atoms): 197 s on 16 vCPUs (AMD EPYC).", "r²SCAN+rVV10 potentials and edges of a bulk crystal in our DFT code (16 atoms): 8 s on 16 vCPUs (AMD EPYC).", "HSE06 band edges of a bulk crystal in our DFT code (16 atoms): 22 s on 16 vCPUs (AMD EPYC).", "r²SCAN+rVV10 relaxation of a slab in our DFT code, 3 runs (40 to 120 atoms): 104 to 722 s each on 16 vCPUs (Intel Xeon).", "r²SCAN+rVV10 single point of a slab in our DFT code, 3 runs (40 to 120 atoms): 123 to 718 s each on 16 vCPUs (Intel Xeon)."]}